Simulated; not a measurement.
{"formula": "CaCuSn2", "space_group": "Cmcm", "property": "plasma frequency and Fermi velocity", "method": {"name": "r²SCAN", "program": "The DFT code and BoltzTraP2 26.3.1", "known_error": "In our tests on 28 metals, its plasma frequencies missed the measured ones by 13% in the median and were mostly too high, most of all in the magnets Fe and FeSn, at 1.7 and 2.6 times the measured."}, "notes": ["BoltzTraP2 interpolated the bands from 1243 irreducible k-points. The sums over the Fermi surface are at 300 K, without spin–orbit coupling. The plasma frequency is Drude's, unscreened. All electrons are taken to have one mean free path λ, which isn't calculated. Correlations that make electrons heavier are left out."], "values": {"plasma_frequency_eV": 4.85, "rms_fermi_velocity_1e5_m_per_s": 9.04, "resistivity_times_mean_free_path_1e-16_ohm_m2": 19.7, "lowest_plasma_frequency_eV": 2.4, "highest_plasma_frequency_eV": 5.8, "resistivity_times_mean_free_path_along_best_axis_1e-16_ohm_m2": 13.9, "resistivity_times_mean_free_path_along_worst_axis_1e-16_ohm_m2": 64.3}, "structure": {"cell": {"a": 4.463, "b": 19.373, "c": 4.434}, "sites": [["Ca", "4c", 0, 0.108, 0.25], ["Cu", "4c", 0, 0.3269, 0.25], ["Sn", "4c", 0, 0.4565, 0.25], ["Sn", "4c", 0, 0.7497, 0.25]], "relaxed_in": "r²SCAN", "starting_structure": "a guess, made by putting other elements into another crystal's structure, and relaxing or resizing it with learned potentials"}, "ground_state": {"method": "r²SCAN", "program": "dft", "energy_above_hull_meV_per_atom": 19, "magnetic_order": "none"}, "notes_on_the_results": {"notes": ["The plasma frequency is 5.80 eV along a, 5.59 along c and 2.40 along b, with a root mean square of 4.85. On their own k-mesh, these sums have 0.26 states per eV and atom at the Fermi level.", "The resistivity times λ is 13.9 × 10⁻¹⁶ Ω m² along a, 15.5 along c and 64.3 along b, with a harmonic mean of 19.7."]}, "run_times": {"this_property": ["r²SCAN single point with band energies (8 atoms, 280 k-points, bands at 85 k-points): 25 s on 4 vCPUs (AMD EPYC).", "r²SCAN single point with band energies, 6 runs (8 atoms, 280 k-points): from 10 s (bands at 202 k-points) to 28 s (bands at 1,243 k-points) on 16 vCPUs (AMD EPYC), summing to 1.8 min.", "BoltzTraP2, band interpolation and Boltzmann transport, 4 runs (8 atoms): from 8 s (4 bands, 85 irreducible k-points) to 15 s (5 bands, 1,243 irreducible k-points) on 4 vCPUs (AMD EPYC), summing to 41 s.", "Together these used 33 vCPU-minutes."]}}